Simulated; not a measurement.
{"title": "Ordered monolayers of R–PO(OH)₂ (R = 12,12,12-trifluorododecyl) on bare Cu(111)", "method": "Plane-wave PAW DFT in VASP 6.6.1, at 0 K with no vibrations. rev-vdW-DF2 relaxed the structures, and r²SCAN+rVV10, optB88-vdW and BEEF-vdW are single points on those. The three vdW-DFs use VASP's recommended PAW datasets at 500 eV, and r²SCAN+rVV10 harder ones at 600 eV. The single points have real-space projectors, a dipole correction and on a metal a finer mesh of k-points than the relaxations. Smearing is Gaussian, of 0.15 eV on a metal and otherwise 0.03, and energies are extrapolated to none. At each density, rigid molecules with extended chains were packed from random starts, the learned potential PET-MAD-S with D3 relaxed and varied the best of those, and DFT relaxed the lowest few. The free molecule is the lowest of up to four conformers, with its chain extended. A second search on the potential began from the lowest arrangements of the heads and their protons that it had found with ethyl tails.", "known_errors": "This kind of calculation missed our marks against measured monolayers, each of which was compared at its measured density, or else at the one with the lowest energy per molecule. For 33 layers the change of work function was off by 0.5 to 0.6 eV (69 to 87%, by the functional), mostly too negative, which is about as poor as guessing one value. Only 8 of those were measured from a clean face, and there rev-vdW-DF2 was off by 0.4 eV (56%). The tilts of 22 were off by 23° (109%), mostly too large. The thicknesses of 13 were off by 18%, and the densities of 18 by 19%, both mostly too small. The energies are unchecked. A second, harder search of 55 random layers found a packing over 0.1 eV lower for 3 of them, by up to 0.3 eV (16%). It moved their changes of work function, which depend strongly on the packing, by about 0.14 eV (12%) on average, and by up to 1.6 eV. Finer k-points moved 16 layers' energies by at most 0.02 eV (0.3% on average). The layer is a perfect crystal with at most three molecules in its cell, on a flat face. So small a cell can space the heads unevenly, which overstates a layer's crowding. A real layer has disordered chains, domains and pinholes, and may rebuild the face, as thiolates do on Cu, Ag and Au by binding adatoms. The search started from the stated form of the head, with acidic protons free to move, so another form may be lower. No barrier to forming the layer, or to its falling apart, was calculated. The energies leave out the entropy that a gas loses on binding, and any solvent, so they don't by themselves say which density forms. ", "face": {"name": "bare Cu(111)", "made": "The slab was cut from the bulk crystal, with 4 atomic layers. The lowest 2 are held at the bulk's places. It keeps the lattice constants of r²SCAN+rVV10, and was relaxed again in each layer's own cell."}, "molecule": {"formula": "C₁₂H₂₄F₃O₃P", "smiles": "OP(=O)(O)CCCCCCCCCCCC(F)(F)F", "R": "12,12,12-trifluorododecyl"}, "equation": "R–PO(OH)₂ → RPO₃H* + ½ H₂", "notation": "* marks what is on the face, and a negative energy is downhill from the clean face and the gas. A tilt is from the face's normal, and the thickness runs from the clean face's highest atom to each molecule's highest, both other than H, and is averaged over the cell's molecules. The change of work function is that of the vacuum level over the face, against that under the slab.", "layers": [{"molecules_per_nm²": 4.55, "area_per_molecule_Å²": 22.0, "molecules_in_the_cell": 1, "k_points": "9×9", "energy_of_the_equation_per_molecule_eV": {"rev-vdW-DF2": -2.27, "r²SCAN+rVV10": -2.62, "optB88-vdW": -2.87, "BEEF-vdW": -1.62}, "energy_per_area_in_rev-vdW-DF2_eV_per_nm²": -10.3, "change_of_work_function_eV": {"rev-vdW-DF2": -0.11, "r²SCAN+rVV10": -0.14, "optB88-vdW": -0.07, "BEEF-vdW": 0.08}, "work_function_of_the_clean_slab_eV": {"rev-vdW-DF2": 5.08, "r²SCAN+rVV10": 4.96, "optB88-vdW": 5.09, "BEEF-vdW": 4.98}, "tilt_of_each_tail_degrees": [38], "thickness_Å": 16.5, "gauche_bonds_within_the_cell's_tails": 0, "each_molecule's_bonds_to_the_face_Å": ["O–Cu 2.03, O–Cu 2.13"], "packings_relaxed_with_the_potential": 236, "DFT's_other_packings_above_it_eV_per_molecule": [0.01, 0.03]}, {"molecules_per_nm²": 3.64, "area_per_molecule_Å²": 27.4, "molecules_in_the_cell": 1, "k_points": "7×10", "energy_of_the_equation_per_molecule_eV": {"rev-vdW-DF2": -2.25, "r²SCAN+rVV10": -2.64, "optB88-vdW": -2.81, "BEEF-vdW": -1.54}, "energy_per_area_in_rev-vdW-DF2_eV_per_nm²": -8.2, "change_of_work_function_eV": {"rev-vdW-DF2": 0.3, "r²SCAN+rVV10": 0.26, "optB88-vdW": 0.35, "BEEF-vdW": 0.45}, "work_function_of_the_clean_slab_eV": {"rev-vdW-DF2": 5.07, "r²SCAN+rVV10": 4.95, "optB88-vdW": 5.08, "BEEF-vdW": 4.99}, "tilt_of_each_tail_degrees": [52], "thickness_Å": 13.7, "gauche_bonds_within_the_cell's_tails": 0, "each_molecule's_bonds_to_the_face_Å": ["O–Cu 2.07, O–Cu 2.12, O–Cu 2.30"], "packings_relaxed_with_the_potential": 239, "DFT's_other_packings_above_it_eV_per_molecule": [0.0, 0.06]}, {"molecules_per_nm²": 3.04, "area_per_molecule_Å²": 32.9, "molecules_in_the_cell": 1, "k_points": "6×9", "energy_of_the_equation_per_molecule_eV": {"rev-vdW-DF2": -2.2, "r²SCAN+rVV10": -2.55, "optB88-vdW": -2.74, "BEEF-vdW": -1.63}, "energy_per_area_in_rev-vdW-DF2_eV_per_nm²": -6.7, "change_of_work_function_eV": {"rev-vdW-DF2": -0.34, "r²SCAN+rVV10": -0.37, "optB88-vdW": -0.3, "BEEF-vdW": -0.2}, "work_function_of_the_clean_slab_eV": {"rev-vdW-DF2": 5.09, "r²SCAN+rVV10": 4.97, "optB88-vdW": 5.1, "BEEF-vdW": 5.0}, "tilt_of_each_tail_degrees": [58], "thickness_Å": 12.5, "gauche_bonds_within_the_cell's_tails": 0, "each_molecule's_bonds_to_the_face_Å": ["O–Cu 1.99, O–Cu 2.04"], "packings_relaxed_with_the_potential": 240, "DFT's_other_packings_above_it_eV_per_molecule": [0.0, 0.01, 0.06]}], "between_the_densities": {"molecules_per_nm²_with_the_lowest_energy_per_molecule": {"rev-vdW-DF2": 4.55, "r²SCAN+rVV10": 3.64, "optB88-vdW": 4.55, "BEEF-vdW": 3.04}, "one_density_is_within_0.05_eV_of_the_lowest_in_every_method": true, "energy_of_each_added_molecule_eV": {"from 3.04 to 3.64 per nm²": {"rev-vdW-DF2": -2.5, "r²SCAN+rVV10": -3.1, "optB88-vdW": -3.2, "BEEF-vdW": -1.1}, "from 3.64 to 4.55 per nm²": {"rev-vdW-DF2": -2.3, "r²SCAN+rVV10": -2.5, "optB88-vdW": -3.1, "BEEF-vdW": -1.9}}, "note": "An added molecule's energy is a small difference between two layers, which magnifies their errors several times."}, "structure_of_one_layer": {"molecules_per_nm²": 4.55, "cell_Å": [[5.035, 0.0, 0.0], [2.518, 4.36, 0.0], [0.0, 0.0, 42.0]], "atoms_Å": ["Cu 3.78 3.63 1.00 held", "Cu 5.04 2.91 3.06 held", "Cu 6.29 2.18 5.10", "Cu 2.52 1.45 7.11", "Cu 2.52 1.45 1.00 held", "Cu 3.78 0.73 3.06 held", "Cu 5.04 -0.01 5.16", "Cu 3.76 3.65 7.30", "Cu 6.29 3.63 1.00 held", "Cu 2.52 2.91 3.06 held", "Cu 3.78 2.19 5.13", "Cu 5.02 1.46 7.17", "Cu 5.04 1.45 1.00 held", "Cu 1.26 0.73 3.06 held", "Cu 2.51 -0.02 5.15", "Cu 6.27 3.65 7.20", "O 3.57 3.65 9.43", "P 2.44 2.75 9.91", "O 1.19 2.75 9.02", "O 2.96 1.23 10.00", "C 1.97 3.20 11.60", "C 0.94 2.22 12.19", "C 0.42 2.69 13.55", "C -0.55 1.70 14.20", "C -1.09 2.18 15.54", "C -2.06 1.19 16.20", "C -2.59 1.68 17.54", "C -3.55 0.69 18.21", "C -4.05 1.17 19.58", "C -4.96 0.17 20.28", "C -5.33 0.64 21.69", "C -6.17 -0.35 22.45", "F -6.50 0.09 23.69", "F -7.36 -0.63 21.80", "F -5.54 -1.56 22.62", "H 2.26 0.53 9.85", "H 1.56 4.22 11.54", "H 2.88 3.24 12.21", "H 0.10 2.10 11.49", "H 1.40 1.22 12.30", "H 1.27 2.87 14.24", "H -0.08 3.67 13.43", "H -0.03 0.73 14.34", "H -1.39 1.50 13.51", "H -1.60 3.15 15.41", "H -0.25 2.38 16.23", "H -2.91 1.00 15.51", "H -1.55 0.22 16.33", "H -3.10 2.65 17.41", "H -1.74 1.87 18.22", "H -3.04 -0.29 18.33", "H -4.42 0.50 17.54", "H -4.57 2.14 19.46", "H -3.18 1.38 20.23", "H -5.88 0.01 19.68", "H -4.45 -0.81 20.33", "H -5.90 1.58 21.66", "H -4.43 0.82 22.29"]}, "run_times": ["rev-vdW-DF2 relaxation of a molecule in VASP, with the learned potential PET-MAD-S choosing the steps, 4 runs (43 atoms): 434 to 1,027 s each on 32 vCPUs (AMD EPYC).", "single points of a molecule in VASP, in rev-vdW-DF2, optB88-vdW, BEEF-vdW (43 atoms): 532 s on 32 vCPUs (AMD EPYC).", "single points of a molecule in VASP, in r²SCAN+rVV10 (43 atoms): 418 s on 32 vCPUs (AMD EPYC).", "rev-vdW-DF2 relaxation of a molecule in VASP, with the learned potential PET-MAD-S choosing the steps (2 atoms): 160 s on 8 vCPUs (AMD EPYC).", "single points of a molecule in VASP, in rev-vdW-DF2, optB88-vdW, BEEF-vdW (2 atoms): 206 s on 8 vCPUs (AMD EPYC).", "single points of a molecule in VASP, in r²SCAN+rVV10 (2 atoms): 183 s on 8 vCPUs (AMD EPYC).", "search over packings with the learned potential PET-MAD-S and D3, 18 runs (28 to 66 atoms): 178 to 683 s each on 16 vCPUs (AMD EPYC, Intel Xeon).", "rev-vdW-DF2 relaxation in VASP, with the learned potential PET-MAD-S choosing the steps, 10 runs (58 to 66 atoms): 1,052 to 2,219 s each on 32 vCPUs (AMD EPYC, Intel Xeon).", "rev-vdW-DF2 relaxation in VASP, with the learned potential PET-MAD-S choosing the steps, 8 runs (16 to 24 atoms): 404 to 1,150 s each on 16 vCPUs (AMD EPYC, Intel Xeon).", "single points in VASP, in rev-vdW-DF2, optB88-vdW, BEEF-vdW, 5 runs (58 to 66 atoms): 1,272 to 2,015 s each on 32 vCPUs (AMD EPYC, Intel Xeon).", "single points in VASP, in rev-vdW-DF2, optB88-vdW, BEEF-vdW, 5 runs (16 to 24 atoms): 1,524 to 2,620 s each on 16 vCPUs (AMD EPYC, Intel Xeon).", "single points in VASP, in r²SCAN+rVV10, 6 runs (16 to 66 atoms): 1,221 to 2,680 s each on 32 vCPUs (AMD EPYC, Intel Xeon).", "single points in VASP, in rev-vdW-DF2, with spin, 3 runs (58 to 66 atoms): 691 to 725 s each on 32 vCPUs (AMD EPYC)."]}